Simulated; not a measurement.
{"formula": "Zr5S8", "space_group": "C2/m", "property": "orbital make-up of the electronic states", "method": {"name": "r²SCAN, with Löwdin's projections of the states", "program": "our DFT code", "known_error": "In our tests on 61 crystals, our DFT code and VASP agreed within 0.05 eV on a centre and 1 point on a share nine times in ten, but another choice of orbitals often changes a share by 10 to 60% of itself, and typically moves a centre by 0.1 eV, or by 0.3 for an early metal's d and 0.7 for a metal's p."}, "notes": ["Our DFT code projects the states on free atoms' orbitals, made orthogonal by Löwdin's method, and our own script averages over energy, so counts and shares are approximate.", "A shell's centre is the mean energy of the middle 80% of its filled states, over all its element's atoms, and its marks are the means around their 10% and 90% points. Its count includes its share of the bonds, so a formally empty shell has one too.", "Energies are from the Fermi level, and states are counted down to −17 eV. A shell may have gaps between its marks, so its centre is a mean and needn't be a level. Weight in a distant band can pull a mark far out, and the centre too.", "Densities of states are of both spins, and are converged to about 5%, except beside narrow peaks and in dips. Those at the Fermi level are averaged over about 0.1 eV, so beside a steep edge they take in its tail.", "The rest of the states lies in shells that aren't named, such as most elements' outer s, or in no orbital, as between the atoms. Most metals' empty p shells aren't projected on, so their neighbours' counts and shares take in part of that weight."], "structure": {"cell": {"a": 12.282, "b": 7.298, "c": 8.734, "beta": 133.92}, "sites": [["Zr", "2a", 0, 0, 0], ["Zr", "4h", 0, 0.2601, 0.5], ["Zr", "4i", 0.2583, 0, 0.007], ["S", "4i", 0.0353, 0, 0.3301], ["S", "4i", 0.4581, 0, 0.6645], ["S", "8j", 0.2086, 0.2469, 0.1703]], "relaxed_in": "r²SCAN", "starting_structure": "a guess, made by putting other elements into another crystal's structure, and relaxing or resizing it with learned potentials"}, "values": {"filled_shells": {"Zr 4d": {"electrons_per_atom": 2.8, "centre_eV": null, "lower_mark_eV": null, "upper_mark_eV": -0.5}, "S 3p": {"electrons_per_atom": 4.6, "centre_eV": -4.24, "lower_mark_eV": -5.8, "upper_mark_eV": -2.8}}, "states_at_the_fermi_level_per_eV_per_atom": 0.35, "mean_states_per_eV_per_atom_in_ranges_from_the_fermi_level": {"−1.5 to 0 eV": 0.21, "−0.3 to 0 eV": 0.3, "0 to 0.3 eV": 0.44, "0 to 1.5 eV": 0.67}, "shares_at_the_fermi_level_percent": {"Zr 4d": 80, "S 3p": 14, "the rest": 6}, "states_at_the_fermi_level_per_eV_per_atom_of_its_element": {"Zr 4d": 0.73, "S 3p": 0.082}}, "ground_state": {"method": "r²SCAN", "program": "our DFT code", "energy_above_hull_meV_per_atom": 35, "magnetic_order": "none"}, "notes_on_the_results": {"notes": ["Part of Zr 4d lies far down, among the s bands, which pull its lower mark down to −10.4 eV, and can pull its centre too, which comes out at −4.05 eV, so neither is given as a value.", "Within 1.5 eV of the Fermi level the density of states, per eV and atom and averaged over about 0.1 eV, is highest (1.07) at +1.00 eV. It stays above half of that from +0.28 to +1.28 eV. Unaveraged, it is under 0.002, as in a gap or a very light band, from about −1.97 to −1.37 eV.", "The remaining notes are on the crystal's structure and ground state.", "The crystal lies 35 meV per atom above another structure of this formula, one built by analogy with a form of ScZr₄S₈, in space group R-3m."]}, "run_times": {"this_property": ["Our DFT code, r²SCAN single point with density of states (13 atoms, 7×7×7 k-mesh, 12×12×12 k-mesh for the density of states): 59 s on 16 vCPUs (AMD EPYC)."]}}